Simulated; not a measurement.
{"formula": "LaYCo4P4", "space_group": "P4/mmm", "property": "plasma frequency and Fermi velocity", "method": {"name": "r²SCAN", "program": "The DFT code and BoltzTraP2 26.3.1", "known_error": "In our tests on 28 metals, its plasma frequencies missed the measured ones by 13% in the median and were mostly too high, most of all in the magnets Fe and FeSn, at 1.7 and 2.6 times the measured."}, "notes": ["BoltzTraP2 interpolated the bands from 355 irreducible k-points. The sums over the Fermi surface are at 300 K, without spin–orbit coupling. The plasma frequency is Drude's, unscreened. All electrons are taken to have one mean free path λ, which isn't calculated. Correlations that make electrons heavier are left out.", "These are the figures of the magnetic order that is given, and can change much with that order.", "The remaining notes are on the crystal's structure and ground state.", "r²SCAN can give a metal moments that are too large, or that the real one lacks, and can choose the wrong order."], "caution": "The crystal's structure or ground state is in some doubt; see the notes after the results.", "values": {"plasma_frequency_eV": 3.95, "rms_fermi_velocity_1e5_m_per_s": 4.56, "resistivity_times_mean_free_path_1e-16_ohm_m2": 14.8, "lowest_plasma_frequency_eV": 3.93, "highest_plasma_frequency_eV": 4.01, "resistivity_times_mean_free_path_along_best_axis_1e-16_ohm_m2": 14.5, "resistivity_times_mean_free_path_along_worst_axis_1e-16_ohm_m2": 15.0, "spin_polarisation_of_current_percent": 20}, "structure": {"cell": {"a": 3.838, "c": 10.072}, "sites": [["La", "1a", 0, 0, 0], ["Y", "1d", 0.5, 0.5, 0.5], ["Co", "4i", 0, 0.5, 0.2694], ["P", "2g", 0, 0, 0.3788], ["P", "2h", 0.5, 0.5, 0.159]], "relaxed_in": "r²SCAN", "starting_structure": "a guess, made by putting other elements into another crystal's structure, and relaxing or resizing it with learned potentials"}, "ground_state": {"method": "r²SCAN", "program": "dft", "energy_above_hull_meV_per_atom": 0, "magnetic_order": "ferromagnetic", "kind_of_order_is_decided_in_this_method": false}, "notes_on_the_results": {"notes": ["The plasma frequency is 3.93 eV in the ab plane and 4.01 along c, with a root mean square of 3.95.", "The resistivity times λ is 15.0 × 10⁻¹⁶ Ω m² in the ab plane and 14.5 along c, with a harmonic mean of 14.8.", "The mean plasma frequency is 3.06 eV for the majority spin and 2.50 eV for the minority spin, which add in squares. In these sums the two spins have 0.25 and 0.18 states per eV and atom, with root-mean-square velocities of 4.66 and 4.41 × 10⁵ m/s. With one relaxation time, the current's spin polarisation is 20%, in favour of the majority spin.", "The remaining notes are on the crystal's structure and ground state.", "The magnetic order is undecided, since the lowest states are too close to rank with confidence."]}, "run_times": {"this_property": ["r²SCAN single point with band energies, 5 runs (10 atoms, 648 k-points, spin-polarised): from 14 s (bands at 60 k-points) to 33 s (bands at 320 k-points) on 16 vCPUs (AMD EPYC), summing to 2.0 min.", "BoltzTraP2, band interpolation and Boltzmann transport, 3 runs (10 atoms, 10 bands): from 5 s (60 irreducible k-points) to 7 s (355 irreducible k-points) on 4 vCPUs (AMD EPYC), summing to 19 s.", "Together these used 33 vCPU-minutes."]}}